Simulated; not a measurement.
{"material": "P4₂/mnm GeO₂(100) on R-3 ZnPtF₆(11-20)", "family": "junctions of semiconductors and insulators", "design": {"substrate": "ZnPtF6", "film": "GeO2", "fit": 1}, "method": "One abrupt interface between two stoichiometric slabs in vacuum, at 0 K, with the film strained to the substrate. Indices are on the axes of each space group's standard setting. Each crystal was relaxed beforehand in r²SCAN+rVV10 in VASP. The learned potential PET-MAD ranked its faces and endings, and with D3 chose the arrangement, and but for magnetic metals and some other magnets set the film's thinning and inner displacements and each slab's far face, which DFT holds as they are. r²SCAN+rVV10 in our DFT code (PAW, 480 eV, dipole correction) relaxed up to 6 Å on each side of the interface, and the same atoms of each slab alone, for up to three pairs of endings. The values are those of the pair with the highest work of separation less the cost of its two cuts, which is the potential's less what the bare slabs gain in DFT. Band edges are those of the unstrained bulk crystals in HSE06, plus any spin–orbit shift from r²SCAN in VASP, lined up by the atoms' potentials in each slab's middle, and followed to the interface along any field there.", "check_against_measurements": {"summary": "The valence offsets were compared with published measurements on 103 pairs, whatever face was measured, and the conduction offsets on 40, many of them derived from measured gaps. They were 0.91 and 0.93 eV off (root mean square). Half of the valence offsets were within 0.38 eV, but 19 missed by over 1 eV, and the worst by 3.9 eV. Sorted afterwards, those with a face that is said to be made neutral by a partly filled plane, or with a warning of a field, did no better than predicting no change, and those with a gap of over 6 eV were about 1.2 eV off. The work and the dipole are unchecked. About a fifth of the library was added after this comparison: most of its magnets, ordered alloys and semimetals, every crystal of over 24 atoms, and those with Pr, Nd or a noble gas.", "properties": {"valence offset": {"bar": "missed, with a mean error in a change of 0.92 eV, against a bar of 0.35 and 1.76 for predicting no change", "least_change_taken_as_resolved": "0.95 eV"}, "conduction offset": {"bar": "missed, with a mean error in a change of 0.70 eV, against a bar of 0.35 and 1.42 for predicting no change", "least_change_taken_as_resolved": "0.95 eV"}}}, "known_limit": "Our DFT code often warns that a k-mesh, which is shifted off Γ, lacks the crystal's symmetry. For 107 bulk crystals with that warning, the HSE06 gaps were within 0.1 eV of VASP's. Its effect on the slabs is untested.", "warnings": ["Nothing tests how far the two crystals would react in time, or whether this interface could be grown. Other faces, endings or oxygen contents can give very different values."], "caution": "Some of these results are doubtful; see the notes after them.", "substrate": {"formula": "ZnPtF6", "space_group": "R-3", "lattice_lengths_A": [4.885, 4.885, 13.763], "face": "(11-20)", "cells_in_the_ending": 1, "outer_planes_before_relaxing": "F, F₂ at 0.8 Å, ZnPt at 1.6 Å, F₃ at 2.4 Å (the cut goes through a plane of F₃, and leaves it partly filled, with F)", "on_the_relaxed_bare_face": "each element's outermost atom lies at a depth of 0.0 Å for F, 1.5 Å for Pt and 1.9 Å for Zn", "hse06_gap_eV": 4.27, "r2scan_rvv10_gap_without_spin_orbit_coupling_eV": 2.73, "spin_orbit_coupling_included": true, "bare_ionisation_energy_eV": 10.28, "bare_electron_affinity_eV": 6.01}, "film": {"formula": "GeO2", "space_group": "P4_2/mnm", "lattice_lengths_A": [4.4, 4.4, 2.875], "face": "(100)", "cells_in_the_ending": 1, "outer_planes_before_relaxing": "O, Ge at 0.9 Å, O at 1.7 Å, O at 2.2 Å", "on_the_relaxed_bare_face": "each element's outermost atom lies at a depth of 0.0 Å for O and 1.0 Å for Ge", "note": "The lattice lengths are the unstrained crystal's, and the bare levels the strained film's.", "hse06_gap_eV": 3.75, "r2scan_rvv10_gap_without_spin_orbit_coupling_eV": 2.51, "spin_orbit_coupling_included": true, "bare_ionisation_energy_eV": 9.7, "bare_electron_affinity_eV": 5.95}, "fit": "3 cells of GeO₂(100) on 1 of ZnPtF₆(11-20), with [011] along [1-10-1], in 38.8 Å² and 136 atoms; the film is strained by +4.3% and −1.9% in the plane and −1.1% along its normal", "values": {"valence_offset_eV": 0.5, "conduction_offset_eV": -0.02, "work_of_separation_J_per_m2": 0.65, "shortest_distance_across_A": 1.94, "interface_dipole_eV": -0.07, "alignment": "between types I and II, as the two conduction edges are nearly level"}, "standard_errors": {}, "definitions": {"valence_offset_eV": "The film's valence edge less the substrate's.", "conduction_offset_eV": "The film's conduction edge less the substrate's.", "work_of_separation_J_per_m2": "The energy to part the interface into two relaxed slabs, with the film still strained.", "shortest_distance_across_A": "The shortest distance between an atom of the substrate and one of the film.", "interface_dipole_eV": "How far joining raises the film's levels against the substrate's, from where a common vacuum level puts them."}, "search": ["the learned potential PET-MAD, with D3's dispersion, relaxed 32 placings, and has a work of separation of 0.63 J/m² for this one", "ZnPtF₆ ends, before relaxing and in one cell of its face, in F, F₂ at 0.8 Å, ZnPt at 1.6 Å, F₃ at 2.4 Å (the cut goes through a plane of F₃, and leaves it partly filled, with F)", "GeO₂ ends, before relaxing and in one cell of its face, in O, Ge at 0.9 Å, O at 1.7 Å, O at 2.2 Å"], "other_endings": [], "bonding": "shortest distance across 1.94 Å (O–Zn, the film's atom first); contacts within 1.17 times their covalent radii and 0.7 Å of both atoms' shortest: O–Zn 2.6 per nm² at 1.94 Å", "structure": {"cell_A": [[5.385, 0.0, 0.0], [0.955, 7.208, 0.0], [0.0, 0.0, 51.2]], "symbols": "F F F Zn Pt F F F F F F Zn Pt F F F F F F Zn Pt F F F F F F Zn Pt F F F F F F Zn Pt F F F F F F Zn Pt F F F F F F Zn Pt F F F F F F Zn Pt F F F O Ge O O Ge O O Ge O O Ge O O Ge O O Ge O O Ge O O Ge O O Ge O O Ge O O Ge O O Ge O O Ge O O Ge O O Ge O O Ge O O Ge O O Ge O O Ge O O Ge O O Ge O O Ge O O Ge O O Ge O", "substrate_atoms": 64, "positions_from_the_learned_potential_A": [[2.68, 6.71, 6.56], [5.25, 6.69, 7.27], [2.89, 1.88, 7.45], [3.26, 3.47, 8.46], [2.69, 0.01, 8.1], [3.43, 5.37, 8.73], [1.02, 0.59, 9.0], [5.08, 3.05, 8.99], [3.68, 0.59, 9.73], [2.21, 2.99, 9.99], [0.82, 5.34, 9.87], [5.38, 0.02, 10.61], [0.5, 3.6, 10.69], [5.58, 1.85, 11.47], [4.17, 4.18, 11.39], [2.67, 6.63, 11.51], [1.39, 4.18, 12.31], [5.32, 6.64, 12.26], [2.93, 1.77, 12.31], [3.17, 3.6, 13.09], [3.65, 7.21, 13.09], [3.4, 5.44, 13.88], [1.01, 0.58, 13.89], [4.89, 3.01, 13.94], [3.66, 0.59, 14.68], [2.16, 3.03, 14.73], [0.72, 5.37, 14.74], [0.95, 7.21, 15.53], [0.48, 3.6, 15.53], [5.62, 1.84, 16.32], [4.18, 4.18, 16.33], [2.68, 6.62, 16.38], [1.45, 4.2, 17.12], [5.33, 6.63, 17.17], [2.94, 1.77, 17.18], [3.17, 3.6, 17.97], [3.65, 7.21, 17.97], [3.4, 5.44, 18.76], [1.01, 0.58, 18.77], [4.89, 3.01, 18.83], [3.66, 0.59, 19.56], [2.16, 3.03, 19.62], [0.72, 5.37, 19.62], [0.95, 7.21, 20.41], [0.48, 3.6, 20.41], [0.27, 1.85, 21.22], [4.19, 4.16, 21.25], [2.75, 6.88, 21.25], [1.51, 4.16, 21.95], [5.3, 6.61, 22.11], [3.28, 1.76, 22.41], [3.23, 3.63, 22.92], [3.63, 7.19, 22.95], [2.96, 5.48, 23.47], [1.01, 0.58, 23.79], [5.08, 4.38, 23.84], [3.51, 0.13, 24.72], [2.0, 2.98, 24.42], [1.46, 5.54, 25.37], [5.35, 0.21, 25.48], [0.57, 3.81, 25.46], [4.94, 2.17, 25.21], [4.75, 4.88, 26.59], [1.27, 2.89, 27.08], [5.34, 5.25, 44.64], [5.03, 6.72, 43.65], [1.29, 6.08, 42.85], [3.91, 6.03, 42.34], [3.87, 4.35, 41.49], [5.38, 0.32, 40.61], [5.12, 5.12, 40.2], [5.09, 6.76, 39.31], [1.16, 6.0, 38.43], [3.85, 6.0, 38.02], [3.88, 4.36, 37.14], [5.37, 0.31, 36.25], [5.11, 5.11, 35.84], [5.09, 6.76, 34.96], [1.16, 6.0, 34.07], [3.85, 6.0, 33.67], [3.88, 4.36, 32.78], [5.37, 0.31, 31.92], [5.11, 5.12, 31.49], [5.08, 6.76, 30.61], [1.2, 6.03, 29.79], [3.99, 6.07, 29.22], [3.8, 4.28, 28.37], [0.24, 0.4, 27.42], [2.91, 0.45, 44.64], [2.6, 1.91, 43.65], [4.25, 1.27, 42.85], [1.47, 1.22, 42.34], [2.4, 6.76, 41.49], [3.9, 2.72, 40.61], [2.69, 0.31, 40.2], [2.66, 1.95, 39.31], [4.12, 1.2, 38.43], [1.42, 1.2, 38.02], [2.4, 6.76, 37.14], [3.9, 2.71, 36.25], [2.68, 0.31, 35.84], [2.66, 1.95, 34.96], [4.12, 1.2, 34.07], [1.42, 1.2, 33.67], [2.4, 6.76, 32.78], [3.9, 2.71, 31.9], [2.67, 0.32, 31.47], [2.69, 1.96, 30.58], [4.2, 1.21, 29.75], [1.52, 1.23, 29.23], [2.35, 6.68, 28.54], [3.96, 2.67, 27.59], [1.43, 2.85, 44.64], [1.12, 4.31, 43.65], [2.77, 3.67, 42.85], [5.38, 3.63, 42.34], [5.35, 1.95, 41.49], [2.43, 5.12, 40.61], [1.21, 2.72, 40.2], [1.18, 4.35, 39.31], [2.64, 3.6, 38.43], [5.33, 3.6, 38.02], [5.35, 1.95, 37.14], [2.42, 5.11, 36.25], [1.2, 2.71, 35.84], [1.18, 4.35, 34.96], [2.64, 3.6, 34.07], [5.33, 3.6, 33.67], [5.35, 1.95, 32.78], [2.42, 5.12, 31.91], [1.2, 2.7, 31.48], [1.16, 4.34, 30.61], [2.66, 3.62, 29.76], [5.4, 3.68, 29.26], [5.37, 1.98, 28.41], [2.49, 5.2, 27.58]], "relaxed_positions_A": [[2.68, 6.71, 6.56], [5.25, 6.69, 7.27], [2.89, 1.88, 7.45], [3.26, 3.47, 8.46], [2.69, 0.01, 8.1], [3.43, 5.37, 8.73], [1.02, 0.59, 9.0], [5.08, 3.05, 8.99], [3.68, 0.59, 9.73], [2.21, 2.99, 9.99], [0.82, 5.34, 9.87], [5.38, 0.02, 10.61], [0.5, 3.6, 10.69], [5.58, 1.85, 11.47], [4.17, 4.18, 11.39], [2.67, 6.63, 11.51], [1.39, 4.18, 12.31], [5.32, 6.64, 12.26], [2.93, 1.77, 12.31], [3.17, 3.6, 13.09], [3.65, 7.21, 13.09], [3.4, 5.44, 13.88], [1.01, 0.58, 13.89], [4.89, 3.01, 13.94], [3.66, 0.59, 14.68], [2.16, 3.03, 14.73], [0.72, 5.37, 14.74], [0.95, 7.21, 15.53], [0.48, 3.6, 15.53], [5.62, 1.84, 16.32], [4.18, 4.18, 16.33], [2.68, 6.62, 16.38], [1.45, 4.2, 17.12], [5.33, 6.63, 17.17], [2.94, 1.77, 17.18], [3.17, 3.6, 17.97], [3.65, 7.21, 17.97], [3.4, 5.44, 18.76], [1.01, 0.58, 18.77], [4.89, 3.01, 18.83], [3.66, 0.59, 19.56], [2.16, 3.03, 19.62], [0.72, 5.37, 19.62], [0.95, 7.21, 20.41], [0.48, 3.6, 20.41], [0.27, 1.85, 21.21], [4.19, 4.15, 21.24], [2.73, 6.87, 21.25], [1.53, 4.15, 21.93], [5.29, 6.62, 22.1], [3.26, 1.76, 22.38], [3.25, 3.62, 22.94], [3.62, 7.19, 22.94], [2.98, 5.48, 23.48], [1.01, 0.57, 23.79], [5.09, 4.33, 23.76], [3.51, 0.13, 24.7], [2.02, 2.97, 24.42], [1.43, 5.55, 25.33], [5.34, 0.22, 25.49], [0.54, 3.81, 25.41], [4.93, 2.17, 25.19], [4.67, 4.87, 26.46], [1.24, 2.96, 27.06], [5.3, 5.28, 44.62], [4.98, 6.75, 43.62], [1.25, 6.11, 42.83], [3.86, 6.06, 42.32], [3.83, 4.39, 41.47], [5.34, 0.35, 40.58], [5.08, 5.15, 40.18], [5.05, 6.79, 39.29], [1.12, 6.03, 38.41], [3.81, 6.03, 38.0], [3.83, 4.39, 37.11], [5.33, 0.34, 36.23], [5.07, 5.14, 35.82], [5.05, 6.79, 34.94], [1.12, 6.03, 34.05], [3.81, 6.03, 33.65], [3.83, 4.39, 32.76], [5.32, 0.34, 31.89], [5.07, 5.15, 31.48], [5.04, 6.8, 30.59], [1.16, 6.06, 29.77], [3.95, 6.1, 29.21], [3.74, 4.31, 28.37], [0.19, 0.43, 27.41], [2.87, 0.48, 44.62], [2.55, 1.94, 43.62], [4.2, 1.3, 42.83], [1.43, 1.25, 42.32], [2.35, 6.79, 41.47], [3.86, 2.75, 40.58], [2.65, 0.35, 40.18], [2.62, 1.98, 39.29], [4.07, 1.23, 38.41], [1.38, 1.23, 38.0], [2.36, 6.79, 37.11], [3.85, 2.74, 36.23], [2.64, 0.34, 35.82], [2.62, 1.98, 34.94], [4.07, 1.23, 34.05], [1.38, 1.23, 33.65], [2.36, 6.79, 32.76], [3.86, 2.75, 31.88], [2.63, 0.35, 31.45], [2.65, 2.0, 30.57], [4.15, 1.24, 29.73], [1.48, 1.27, 29.22], [2.31, 6.72, 28.53], [3.92, 2.72, 27.56], [1.39, 2.88, 44.62], [1.08, 4.34, 43.62], [2.73, 3.71, 42.83], [5.34, 3.66, 42.32], [5.31, 1.98, 41.47], [2.39, 5.15, 40.58], [1.17, 2.75, 40.18], [1.14, 4.39, 39.29], [2.6, 3.63, 38.41], [5.29, 3.63, 38.0], [5.31, 1.98, 37.11], [2.38, 5.14, 36.23], [1.16, 2.74, 35.82], [1.14, 4.39, 34.94], [2.6, 3.63, 34.05], [5.29, 3.63, 33.65], [5.31, 1.98, 32.76], [2.37, 5.15, 31.88], [1.16, 2.73, 31.46], [1.12, 4.37, 30.59], [2.62, 3.66, 29.74], [5.36, 3.72, 29.24], [5.32, 2.01, 28.4], [2.46, 5.26, 27.55]], "largest_force_eV_per_A": 0.057}, "notes_on_the_results": {"warnings": ["Alone, the slab of ZnPtF₆ has states deep in its gap, as a face that isn't fully reconstructed does. Its bare levels, the dipole and the work may therefore be far from a real surface's, and so may the line-up where the crystals hardly bond.", "The joined cell has rearranged, moving an atom of F in ZnPtF₆ by 1.3 Å, and another search could end elsewhere."]}, "run_times": ["structure search with the learned potential PET-MAD and D3 (136 atoms): 530 s on 16 vCPUs (AMD EPYC).", "r²SCAN+rVV10 potentials and edges of a bulk crystal in our DFT code, 2 runs (6 to 8 atoms): 4 to 7 s each on 16 vCPUs (AMD EPYC).", "HSE06 band edges of a bulk crystal in our DFT code, 2 runs (6 to 8 atoms): 5 to 16 s each on 16 vCPUs (AMD EPYC, Intel Xeon).", "r²SCAN+rVV10 relaxation of a slab in our DFT code, 3 runs (64 to 136 atoms): 60 to 1,196 s each on 16 vCPUs (Intel Xeon).", "r²SCAN+rVV10 single point of a slab in our DFT code, 3 runs (64 to 136 atoms): 43 to 294 s each on 16 vCPUs (Intel Xeon)."]}